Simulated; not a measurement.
{"material": "amorphous Si₄₅Al₃₈Sc₁₇ oxynitride with 35% N", "family": "silicate, aluminate and oxynitride glasses", "design": {"Al": 38, "Mg": 0, "Sr": 0, "La": 0, "Y": 0, "Sc": 17, "Ta": 0, "Ti": 0, "nitrogen": 35}, "nominal_atomic_percent": {"Si": 18.23, "Al": 15.4, "Sc": 6.89, "O": 38.66, "N": 20.82}, "method": "One small cell of this glass, which a learned potential quenched from the melt. r²SCAN in the DFT code relaxed the atoms without spin, in a cell whose volume the potential had set, and HSE06 was run on the result. A gap lies between a cell's highest filled and lowest empty levels at Γ, so tail and defect states count. The formation energy is from the elements' crystals and O₂ and N₂ molecules, with no correction. The quench is many orders of magnitude faster than any real melt's, and the glass has no hydrogen or pores, so a deposited film may be denser or lighter. This composition may crystallise, unmix or lose nitrogen when it is really melted.", "check_against_measurements": "None of these values has been checked against measurements.", "atoms_in_the_cell": {"Al": 12, "N": 17, "O": 30, "Sc": 5, "Si": 15}, "shows_crystalline_order": false, "formation_energy_ev_per_atom": -2.368, "r2scan_gap_ev": 2.983, "hse06_gap_ev": 4.141, "relaxation": {"converged": true, "steps": 13, "energy_change_ev": -0.145, "largest_force_left_ev_per_angstrom": 0.031}, "structure_from_the_learned_potential": {"cubic_cell_side_angstrom": 9.819, "positions_angstrom": {"Al": [[0.932, 7.465, 1.576], [4.928, 7.25, 7.705], [1.579, 7.912, 8.729], [2.117, 0.894, 1.061], [8.513, 5.104, 3.121], [4.522, 2.568, 9.605], [7.251, 2.621, 8.235], [3.516, 3.358, 2.332], [1.603, 0.332, 3.548], [1.393, 2.929, 4.13], [6.725, 5.142, 0.49], [4.603, 0.534, 2.679]], "N": [[9.425, 6.602, 2.633], [2.527, 3.082, 5.581], [0.414, 1.437, 0.382], [3.39, 5.562, 6.5], [0.14, 9.223, 2.486], [0.818, 8.302, 7.121], [6.346, 3.058, 0.066], [8.647, 7.977, 5.14], [7.085, 3.979, 6.976], [0.181, 1.387, 4.585], [3.15, 4.694, 3.559], [8.718, 6.222, 7.596], [3.284, 7.199, 8.636], [8.05, 1.655, 2.267], [7.88, 9.309, 0.444], [2.237, 2.053, 2.716], [0.931, 4.139, 8.718]], "O": [[4.391, 8.299, 6.211], [7.335, 5.301, 4.516], [8.963, 2.078, 7.916], [7.422, 2.617, 4.665], [4.715, 6.929, 3.579], [5.14, 3.853, 5.101], [7.388, 8.366, 3.029], [3.982, 1.014, 6.716], [0.607, 6.691, 9.668], [5.22, 2.261, 2.371], [3.01, 9.573, 2.361], [5.941, 5.689, 8.732], [7.166, 4.268, 2.145], [5.445, 9.19, 1.618], [1.557, 1.63, 7.695], [2.698, 6.875, 1.718], [1.76, 8.904, 0.334], [3.701, 3.908, 0.674], [3.781, 3.112, 8.059], [6.288, 6.685, 6.581], [6.541, 6.785, 1.171], [2.421, 9.634, 5.076], [3.686, 1.065, 0.225], [2.081, 7.103, 4.171], [8.362, 4.866, 9.729], [6.531, 1.039, 8.189], [9.569, 3.692, 3.577], [5.019, 0.184, 4.336], [8.186, 9.009, 7.501], [5.774, 8.441, 8.771]], "Sc": [[2.979, 5.003, 8.572], [0.04, 0.535, 6.55], [6.343, 7.283, 4.636], [3.814, 8.412, 0.559], [2.477, 7.376, 6.035]], "Si": [[6.838, 8.327, 1.461], [9.042, 7.712, 6.766], [6.75, 2.705, 1.698], [6.731, 3.947, 5.323], [9.049, 0.53, 1.307], [8.725, 2.203, 3.789], [7.088, 5.574, 7.519], [9.002, 8.025, 3.481], [7.072, 9.435, 8.674], [4.0, 9.749, 5.542], [3.201, 6.395, 3.232], [9.613, 5.422, 8.906], [2.945, 2.226, 6.96], [3.592, 4.409, 5.257], [0.493, 2.462, 8.802]]}}, "structure_relaxed_by_dft": {"cubic_cell_side_angstrom": 9.819, "positions_angstrom": {"Al": [[0.847, 7.468, 1.537], [4.97, 7.27, 7.713], [1.644, 7.898, 8.723], [2.129, 0.828, 1.055], [8.51, 5.12, 3.122], [4.539, 2.625, 9.637], [7.267, 2.633, 8.215], [3.525, 3.344, 2.319], [1.587, 0.345, 3.563], [1.479, 3.007, 4.101], [6.743, 5.175, 0.47], [4.516, 0.6, 2.591]], "N": [[9.37, 6.638, 2.613], [2.54, 3.032, 5.63], [0.438, 1.428, 0.389], [3.378, 5.555, 6.502], [0.118, 9.24, 2.478], [0.879, 8.271, 7.126], [6.374, 3.074, 0.046], [8.731, 8.055, 5.151], [7.083, 3.988, 6.955], [0.202, 1.403, 4.584], [2.997, 4.601, 3.61], [8.726, 6.234, 7.582], [3.354, 7.19, 8.693], [8.082, 1.705, 2.256], [7.867, 9.331, 0.453], [2.293, 2.002, 2.731], [0.943, 4.136, 8.717]], "O": [[4.43, 8.291, 6.122], [7.33, 5.322, 4.509], [8.984, 2.093, 7.916], [7.44, 2.644, 4.645], [4.589, 6.825, 3.567], [5.139, 3.899, 5.054], [7.332, 8.365, 3.046], [3.99, 0.96, 6.754], [0.626, 6.685, 9.631], [5.238, 2.318, 2.356], [2.966, 9.49, 2.37], [5.997, 5.706, 8.703], [7.159, 4.301, 2.138], [5.397, 9.19, 1.608], [1.581, 1.596, 7.736], [2.568, 6.767, 1.776], [1.794, 8.864, 0.348], [3.74, 3.992, 0.69], [3.788, 3.104, 8.08], [6.279, 6.673, 6.527], [6.444, 6.818, 1.158], [2.4, 9.621, 5.088], [3.711, 1.171, 0.351], [1.97, 7.018, 4.232], [8.397, 4.893, 9.772], [6.581, 1.044, 8.146], [9.596, 3.718, 3.566], [4.941, 0.259, 4.268], [8.292, 9.044, 7.518], [5.89, 8.427, 8.694]], "Sc": [[2.98, 5.012, 8.563], [0.095, 0.516, 6.522], [6.196, 7.286, 4.605], [3.773, 8.163, 0.758], [2.502, 7.369, 6.026]], "Si": [[6.8, 8.355, 1.463], [9.098, 7.726, 6.766], [6.763, 2.737, 1.691], [6.731, 3.959, 5.304], [9.048, 0.545, 1.304], [8.759, 2.235, 3.788], [7.107, 5.593, 7.472], [8.961, 8.053, 3.482], [7.133, 9.449, 8.645], [3.99, 9.76, 5.507], [3.056, 6.3, 3.288], [9.618, 5.419, 8.898], [2.968, 2.188, 7.001], [3.574, 4.366, 5.3], [0.506, 2.457, 8.804]]}}, "run_times": ["a learned potential's quench at 7 K/ps in LAMMPS, 4 melts to a run, 4 runs (400 to 402 atoms): 5,781 to 5,871 s each on 4 vCPUs (AMD EPYC).", "a learned potential's quench of 6 small cells in LAMMPS (79 atoms): 314 s on 4 vCPUs (AMD EPYC).", "r²SCAN relaxation, 6 runs (79 atoms): 18 to 86 s each on 16 vCPUs (Intel Xeon).", "r²SCAN single point, 6 runs (79 atoms): 6 to 18 s each on 16 vCPUs (Intel Xeon).", "HSE06 single point, 6 runs (79 atoms): 14 to 35 s each on 16 vCPUs (Intel Xeon)."]}